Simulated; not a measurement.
{"formula": "NiRuP4", "space_group": "P2/m", "property": "Bader charges", "method": {"name": "r²SCAN, with Bader's analysis of the density", "program": "our DFT code", "known_error": "In our tests on over 100 crystals, our DFT code's and VASP's mean charges of an element differed by 0.01 e in the median, and by about 0.3 e at most, in perchlorates, where our DFT code's match a calculation with all the electrons."}, "notes": ["A Bader charge is not an oxidation state: in a salt it's usually smaller, and in an alloy it also counts how the atoms share the space.", "Our own script averages the atoms' charges, and gives any maximum of the density on a bond between two like atoms of a non-metal or metalloid to those atoms.", "Electrons between the atoms, as in an electride, count as an atom's unless the density has a maximum there."], "caution": "The crystal's structure or ground state is in some doubt; see the notes after the results.", "values": {"mean_charges_e": {"Ni": 0.22, "Ru": 0.18, "P": -0.1}, "mean_basin_volumes_Å3": {"Ni": 10.3, "Ru": 14.3, "P": 15.3}}, "structure": {"cell": {"a": 4.844, "b": 3.1, "c": 5.71, "beta": 90.04}, "sites": [["Ni", "1a", 0, 0, 0], ["Ru", "1h", 0.5, 0.5, 0.5], ["P", "2m", 0.1663, 0, 0.6303], ["P", "2n", 0.3187, 0.5, 0.1198]], "relaxed_in": "r²SCAN", "starting_structure": "a guess, made by putting other elements into a structure that a learned potential had relaxed, and scaling its cell"}, "ground_state": {"method": "r²SCAN", "program": "our DFT code", "energy_above_hull_meV_per_atom": 65, "magnetic_order": "ferromagnetic"}, "notes_on_the_results": {"notes": ["The remaining notes are on the crystal's structure and ground state.", "DFT often gives a metal weak moments that the real one lacks, so this one's may not be real."]}, "run_times": {"this_property": ["Our DFT code, r²SCAN single point with Bader charges (6 atoms, 924 k-points, spin-polarised): 31 s on 16 vCPUs (AMD EPYC)."]}}